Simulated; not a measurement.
{"formula": "Ba4Sb2O9", "space_group": "P6_3/m", "property": "infrared spectrum", "method": {"name": "r²SCAN, from the harmonic vibrations at Γ and the Born charges", "program": "dft", "known_error": "In our tests of r²SCAN on 200 measured infrared and Raman lines of 41 crystals, half of the frequencies were within 1.6% and nine in ten within 7%, soft ones worst, but no intensity was compared with a measurement."}, "notes": ["By symmetry, the optical modes are 7Ag + 6E1g + 8E2g, seen in Raman spectra alone; 7Au + 8E1u, seen in infrared spectra alone; and 7Bg + 8Bu + 7E2u, seen in neither.", "Only a few kinds of bond are examined in naming a mode's motion, so it may also stretch others.", "The lines are at their harmonic, transverse frequencies. Stability away from Γ wasn't calculated. Intensities are areas, averaged over directions and for a mole of the formula as it's written. A relative one has the largest as 100, and is null where symmetry forbids the line. Brackets give the direction of the field that is absorbed. Only the main shares of the kinetic energy are given.", "The values leave out spin–orbit coupling.", "The remaining notes are on the crystal's structure and ground state.", "The gap in r²SCAN is typically 20 to 30% too narrow, by our tests."], "caution": "Some of these results are doubtful; see the notes after them.", "structure": {"cell": {"a": 6.102, "c": 16.468}, "sites": [["Ba", "2a", 0, 0, 0.25], ["Ba", "2b", 0, 0, 0], ["Ba", "4f", "1/3", "2/3", 0.1258], ["Sb", "4f", "1/3", "2/3", 0.6613], ["O", "6h", 0.4785, 0.0497, 0.25], ["O", "12i", 0.1104, 0.3529, 0.6072]], "relaxed_in": "r²SCAN", "starting_structure": "a guess, made by putting other elements into another crystal's structure, and relaxing or resizing it with learned potentials"}, "values": {"infrared_active_lines": 15, "strongest_line_cm-1": 642, "its_intensity_km_per_mol": 2333, "total_intensity_km_per_mol": 9331, "highest_polar_longitudinal_frequency_cm-1": 715, "lines": [{"frequency_cm-1": 38, "symmetry": "E2u", "relative_intensity": null, "raman_active": false, "kinetic_energy": "Ba 51%, O 28%, Sb 22%"}, {"frequency_cm-1": 40, "symmetry": "Bg", "relative_intensity": null, "raman_active": false, "kinetic_energy": "Ba 88%"}, {"frequency_cm-1": 43, "symmetry": "E2g", "relative_intensity": null, "raman_active": true, "kinetic_energy": "Ba 56%, Sb 26%, O 18%"}, {"frequency_cm-1": 44, "symmetry": "E1g", "relative_intensity": null, "raman_active": true, "kinetic_energy": "O 42%, Ba 37%, Sb 21%", "motion": "turns Sb₂O₉ groups"}, {"frequency_cm-1": 65, "symmetry": "Au (∥ c)", "relative_intensity": 5, "raman_active": false, "kinetic_energy": "Ba 70%, Sb 21%"}, {"frequency_cm-1": 77, "symmetry": "Au (∥ c)", "relative_intensity": 4, "raman_active": false, "kinetic_energy": "Ba 82%"}, {"frequency_cm-1": 80, "symmetry": "Ag", "relative_intensity": null, "raman_active": true, "kinetic_energy": "Ba 98%"}, {"frequency_cm-1": 83, "symmetry": "Bg", "relative_intensity": null, "raman_active": false, "kinetic_energy": "Ba 99%"}, {"frequency_cm-1": 88, "symmetry": "Bu", "relative_intensity": null, "raman_active": false, "kinetic_energy": "Ba 99%"}, {"frequency_cm-1": 98, "symmetry": "E1u (⊥ c)", "relative_intensity": 1, "raman_active": false, "kinetic_energy": "Ba 97%"}, {"frequency_cm-1": 103, "symmetry": "E2g", "relative_intensity": null, "raman_active": true, "kinetic_energy": "Ba 82%, O 16%"}, {"frequency_cm-1": 108, "symmetry": "E2u", "relative_intensity": null, "raman_active": false, "kinetic_energy": "Ba 77%, O 20%"}, {"frequency_cm-1": 111, "symmetry": "Bg", "relative_intensity": null, "raman_active": false, "kinetic_energy": "Sb 73%, O 17%", "motion": "shifts Sb₂O₉ groups"}, {"frequency_cm-1": 115, "symmetry": "E1u (⊥ c)", "relative_intensity": 6, "raman_active": false, "kinetic_energy": "Ba 78%, O 19%"}, {"frequency_cm-1": 122, "symmetry": "E2u", "relative_intensity": null, "raman_active": false, "kinetic_energy": "Ba 66%, O 27%"}, {"frequency_cm-1": 126, "symmetry": "E1g", "relative_intensity": null, "raman_active": true, "kinetic_energy": "Ba 62%, O 30%"}, {"frequency_cm-1": 129, "symmetry": "E1u (⊥ c)", "relative_intensity": 42, "raman_active": false, "kinetic_energy": "Ba 49%, O 35%, Sb 16%"}, {"frequency_cm-1": 131, "symmetry": "E2g", "relative_intensity": null, "raman_active": true, "kinetic_energy": "Ba 53%, O 28%, Sb 19%"}, {"frequency_cm-1": 133, "symmetry": "Bu", "relative_intensity": null, "raman_active": false, "kinetic_energy": "Ba 85%"}, {"frequency_cm-1": 148, "symmetry": "Au (∥ c)", "relative_intensity": 11, "raman_active": false, "kinetic_energy": "Ba 84%"}, {"frequency_cm-1": 166, "symmetry": "Bu", "relative_intensity": null, "raman_active": false, "kinetic_energy": "O 95%", "motion": "turns Sb₂O₉ groups"}, {"frequency_cm-1": 166, "symmetry": "E2g", "relative_intensity": null, "raman_active": true, "kinetic_energy": "O 79%", "motion": "bends Sb₂O₉ groups"}, {"frequency_cm-1": 167, "symmetry": "E1u (⊥ c)", "relative_intensity": 12, "raman_active": false, "kinetic_energy": "O 71%, Ba 17%", "motion": "bends Sb₂O₉ groups"}, {"frequency_cm-1": 170, "symmetry": "Ag", "relative_intensity": null, "raman_active": true, "kinetic_energy": "O 99%", "motion": "turns Sb₂O₉ groups"}, {"frequency_cm-1": 203, "symmetry": "E1g", "relative_intensity": null, "raman_active": true, "kinetic_energy": "Sb 59%, O 40%", "motion": "bends Sb₂O₉ groups"}, {"frequency_cm-1": 205, "symmetry": "E2u", "relative_intensity": null, "raman_active": false, "kinetic_energy": "Sb 54%, O 39%", "motion": "bends Sb₂O₉ groups"}, {"frequency_cm-1": 221, "symmetry": "Au (∥ c)", "relative_intensity": 0, "raman_active": false, "kinetic_energy": "O 92%", "motion": "bends Sb₂O₉ groups"}, {"frequency_cm-1": 228, "symmetry": "Bg", "relative_intensity": null, "raman_active": false, "kinetic_energy": "O 97%", "motion": "bends Sb₂O₉ groups"}, {"frequency_cm-1": 248, "symmetry": "Ag", "relative_intensity": null, "raman_active": true, "kinetic_energy": "Sb 65%, O 35%", "motion": "bends Sb₂O₉ groups"}, {"frequency_cm-1": 258, "symmetry": "Bu", "relative_intensity": null, "raman_active": false, "kinetic_energy": "Sb 59%, O 31%", "motion": "bends Sb₂O₉ groups"}, {"frequency_cm-1": 282, "symmetry": "E2u", "relative_intensity": null, "raman_active": false, "kinetic_energy": "O 99%", "motion": "bends Sb₂O₉ groups"}, {"frequency_cm-1": 289, "symmetry": "Bu", "relative_intensity": null, "raman_active": false, "kinetic_energy": "O 88%", "motion": "bends Sb₂O₉ groups"}, {"frequency_cm-1": 291, "symmetry": "Ag", "relative_intensity": null, "raman_active": true, "kinetic_energy": "O 93%", "motion": "bends Sb₂O₉ groups"}, {"frequency_cm-1": 293, "symmetry": "E1g", "relative_intensity": null, "raman_active": true, "kinetic_energy": "O 99%", "motion": "bends Sb₂O₉ groups"}, {"frequency_cm-1": 297, "symmetry": "Au (∥ c)", "relative_intensity": 46, "raman_active": false, "kinetic_energy": "O 76%, Sb 24%", "motion": "bends Sb₂O₉ groups"}, {"frequency_cm-1": 302, "symmetry": "E1u (⊥ c)", "relative_intensity": 17, "raman_active": false, "kinetic_energy": "O 97%", "motion": "bends Sb₂O₉ groups"}, {"frequency_cm-1": 311, "symmetry": "E2g", "relative_intensity": null, "raman_active": true, "kinetic_energy": "O 98%", "motion": "bends Sb₂O₉ groups"}, {"frequency_cm-1": 361, "symmetry": "Bg", "relative_intensity": null, "raman_active": false, "kinetic_energy": "O 93%", "motion": "bends Sb₂O₉ groups"}, {"frequency_cm-1": 374, "symmetry": "E2g", "relative_intensity": null, "raman_active": true, "kinetic_energy": "O 70%, Sb 29%", "motion": "bends Sb₂O₉ groups"}, {"frequency_cm-1": 375, "symmetry": "E1u (⊥ c)", "relative_intensity": 92, "raman_active": false, "kinetic_energy": "O 70%, Sb 29%", "motion": "bends Sb₂O₉ groups"}, {"frequency_cm-1": 377, "symmetry": "Ag", "relative_intensity": null, "raman_active": true, "kinetic_energy": "O 79%, Sb 20%", "motion": "bends Sb₂O₉ groups"}, {"frequency_cm-1": 380, "symmetry": "Bu", "relative_intensity": null, "raman_active": false, "kinetic_energy": "O 82%, Sb 16%", "motion": "bends Sb₂O₉ groups"}, {"frequency_cm-1": 425, "symmetry": "E2u", "relative_intensity": null, "raman_active": false, "kinetic_energy": "O 97%", "motion": "stretches Sb–O antisymmetrically"}, {"frequency_cm-1": 426, "symmetry": "E1g", "relative_intensity": null, "raman_active": true, "kinetic_energy": "O 97%", "motion": "stretches Sb–O antisymmetrically"}, {"frequency_cm-1": 435, "symmetry": "E1u (⊥ c)", "relative_intensity": 4, "raman_active": false, "kinetic_energy": "O 100%"}, {"frequency_cm-1": 435, "symmetry": "E2g", "relative_intensity": null, "raman_active": true, "kinetic_energy": "O 99%"}, {"frequency_cm-1": 501, "symmetry": "Au (∥ c)", "relative_intensity": 40, "raman_active": false, "kinetic_energy": "O 90%", "motion": "stretches Sb–O"}, {"frequency_cm-1": 558, "symmetry": "Bu", "relative_intensity": null, "raman_active": false, "kinetic_energy": "O 98%", "motion": "stretches Sb–O symmetrically"}, {"frequency_cm-1": 559, "symmetry": "Ag", "relative_intensity": null, "raman_active": true, "kinetic_energy": "O 99%", "motion": "stretches Sb–O symmetrically"}, {"frequency_cm-1": 564, "symmetry": "Bg", "relative_intensity": null, "raman_active": false, "kinetic_energy": "O 89%", "motion": "stretches Sb–O"}, {"frequency_cm-1": 642, "symmetry": "E1u (⊥ c)", "relative_intensity": 100, "raman_active": false, "kinetic_energy": "O 90%", "motion": "stretches Sb–O antisymmetrically"}, {"frequency_cm-1": 643, "symmetry": "E2u", "relative_intensity": null, "raman_active": false, "kinetic_energy": "O 90%", "motion": "stretches Sb–O antisymmetrically"}, {"frequency_cm-1": 651, "symmetry": "E2g", "relative_intensity": null, "raman_active": true, "kinetic_energy": "O 91%", "motion": "stretches Sb–O antisymmetrically"}, {"frequency_cm-1": 652, "symmetry": "E1g", "relative_intensity": null, "raman_active": true, "kinetic_energy": "O 91%", "motion": "stretches Sb–O antisymmetrically"}, {"frequency_cm-1": 688, "symmetry": "Au (∥ c)", "relative_intensity": 17, "raman_active": false, "kinetic_energy": "O 98%", "motion": "stretches Sb–O symmetrically"}, {"frequency_cm-1": 721, "symmetry": "Bu", "relative_intensity": null, "raman_active": false, "kinetic_energy": "O 94%", "motion": "stretches Sb–O symmetrically"}, {"frequency_cm-1": 722, "symmetry": "Bg", "relative_intensity": null, "raman_active": false, "kinetic_energy": "O 95%", "motion": "stretches Sb–O symmetrically"}, {"frequency_cm-1": 728, "symmetry": "Ag", "relative_intensity": null, "raman_active": true, "kinetic_energy": "O 95%", "motion": "stretches Sb–O symmetrically"}]}, "ground_state": {"method": "r²SCAN", "program": "dft", "energy_above_hull_meV_per_atom": 0, "magnetic_order": "none"}, "notes_on_the_results": {"notes": ["The second strongest line, at 375 cm⁻¹, is 92% as strong as the strongest, so a small error could make them change places.", "The Born charges, as means over directions and each element's atoms, are 2.75 for Ba, 4.11 for Sb and −2.14 for O. A line's dipole needn't follow from the mean Born charges, since their principal values run from 2.08 to 3.88 for Ba and from −2.81 to −1.58 for O."]}, "run_times": {"this_property": ["r²SCAN DFPT Γ-point phonons, permittivity and Born charges with their ground state (30 atoms, 32 k-points, further k-points of its own for the field's response): 92 s on 16 vCPUs (AMD EPYC)."]}}